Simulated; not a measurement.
{"series": "Thermal ALD from RuCp2 and AlH3(N(CH3)3)", "what_changes": "the film or its face", "about": "These values are gathered from the members' own records, and the series may have further members that aren't given here. A pair of members is compared in the methods that have both. The methods disagree on it if two put it in opposite orders, each by more than any stated margin, and it's otherwise too close to tell if one is within that margin. Signs are counted likewise. A percentage is null where the mean size is within the margin. Agreement between methods doesn't show that they're right.", "quantities": [{"quantity": "the lowest temperature at which one dose of the precursor by itself leaves a C atom a nm² in broken ligands, in K", "methods_and_checks": ["Our own mean-field simulations of thermal ALD on one face of the film, every 25 °C from 50 to 650 °C, with rate constants from plane-wave DFT: rev-vdW-DF2's structures and vibrations, and each functional's single points. Doses are 10 Pa of the precursor for 2 s and 100 Pa of each co-reactant for 10 s. optB88-vdW is close kin to rev-vdW-DF2, and RPBE has no dispersion, which can give a molecule a false barrier to landing. The model has only the film's own surface and buries free carbon only where a quantity says so, so it can miss the decomposition that ends a real window. It assumes that by-products never return, so that an uphill cycle can run, that a dose of Si or B limits itself, and that just one layer of a compound film can react in a cycle, and mixes freely. It also assumes that H and a co-reactant's own species don't crowd the precursor's, though in DFT's layers they do. Many windows rest on that, so a note gives rev-vdW-DF2's value with shared crowding where it differs. Each cycle has its own list of steps, whose choice can change a carbon-bearing precursor's growth hundreds of times, and decide whether there is any. A full layer can jam, since a step's products need their whole size in it, which can give a false lack of growth. Growth can be very sensitive to those sizes: making one residue 7% smaller cut one cycle's a hundredfold, and giving fragments that differ only in H their own sizes, in place of one, moved some onsets by over 200 K, in several functionals alike. Growth counts as the film's where it's near its composition, the precursor doesn't go on depositing with its residues, and no one foreign solid stays favoured, with over one atom a nm² of its foreign elements on the face, through all the doses (in unlimited growth, the precursor's) of the last cycle, or of most of the last ones where they swing. One usually is after some dose, so a real film may be impure. Growth doesn't count as self-limited where a longer dose of the precursor, or of a co-reactant with Al or Zn, was found to raise the deposit steeply, to several layers. All four functionals put every checked deposition from a halide, a carbonyl or RuO4 too far uphill, by about half of its enthalpy's mean size, so a lack of growth, or etching, may be false even where they agree. This model missed our pass mark against published processes (70% of each outcome right, and temperatures within 50 K, better than guessing their median and 75% in order). So did an earlier version, whose cases guided its changes. It ran at its own doses, on flat faces, and is fitted to no case, but wasn't built blind to any. Growth counted, self-limited or not, at any temperature that the paper tried, unless one foreign solid stayed favoured. The figures are rev-vdW-DF2's. Its new cases are too few for a pass. Of 6 processes that grew the metal, it grew it in 3, but all of those are just old cases with one more dose. In 6 that grew an oxide or a nitride, it grew no metal, but nothing else either. For 7 precursors, its temperatures of decomposition were a mean 219 K from the published ones (42% of the absolute temperature; +162 K with its sign), or 120 K (23%; +40 K) if their carbon can become graphite, against 85 K for guessing their median. Many of the published ones are only upper bounds, and one is disputed. On the old cases, which are no test of the changes, it grew the metal in 19 of the 24 that did (RPBE in 4, and rev-vdW-DF2 in 2 if every adsorbate crowds every other), and wrongly in 3 of the 11 that didn't. It was off by 78 K (16%; +58 K) in 18 lowest reported temperatures of growth, against 47 K for guessing, and by 267 K (50%; +255 K) in 8 of decomposition, or 126 K (24%; +37 K) with graphite, against 86 K. Temperatures outside 50 to 650 °C count as those ends, and without graphite 9 of the 15 precursors didn't decompose below 650 °C. Most of the processes that grew the metal burn the ligands of Ru, Rh or Ir, and none confirms the model's growth from a chloride, or of a silicide or an aluminide. The model also missed our pass mark on published processes for Co, Cu, Ni, Pt, W and four nitrides, with no silicide or aluminide among them. They were listed beforehand, but the model was then changed after runs on closely related cycles, and a few weren't calculated. In rev-vdW-DF2 it grew the metal in 13 of 15 that did (7 if every adsorbate crowds every other, and 4 in RPBE), though two of those were only a Cu precursor's own decomposition. The count stayed at 13 until more of nitrogen's steps were added, which made it 14, but that came after these results had been seen, so the gain is no test. It grew the metal in just 2 of 12 more that had been set aside as poorer tests. It grew a conducting nitride in 2 of 10 that did, and only from 450 °C. Of 28 that gave an oxide, another nitride or nothing, it wrongly grew the conductor in 11 (4 with that crowding), and nothing in 14. With O₂ or O₃ as the only co-reactant, all 12 processes of Co, Cu, Ni and W really gave oxides, but it gave the metal in 7. It was off by a mean 122 K (23% of the absolute temperature; +89 K with its sign) in 11 lowest reported temperatures of growth, most of all on the nitrides, against 79 K for guessing their median. In 11 temperatures of decomposition, many only bounds and none on Cu or Ni, it was off by 264 K (51%; +264 K), or 135 K (26%; +84 K) with graphite, against 66 K. Those figures count as 650 °C the 2 that didn't grow below that, and the 7 that didn't decompose (1 with graphite)."], "members": [{"member": "RuAl(100)", "note": "None up to 923 K in RPBE. The precursor's carbon has no sink in the model's main runs, so any that stays shuts the face, and limits the growth by assumption. A lack of deposition by the precursor alone, or a window's upper end, is therefore no sign that it's stable. In the other limit, if its carbon can also become graphite with no barrier, which may be too easy, the precursor alone first goes on depositing at 525 °C in rev-vdW-DF2. Only bare C atoms and chains become graphite, so any other fragments can jam the face, and delay that by over 100 K.", "rev-vdW-DF2": 723.0, "r²SCAN+rVV10": 748.0, "optB88-vdW": 623.0}, {"member": "RuAl(110)", "note": "None up to 923 K in RPBE. Perhaps lower in rev-vdW-DF2, r²SCAN+rVV10 and optB88-vdW. The precursor's carbon has no sink in the model's main runs, so any that stays shuts the face, and limits the growth by assumption. A lack of deposition by the precursor alone, or a window's upper end, is therefore no sign that it's stable. In the other limit, if its carbon can also become graphite with no barrier, which may be too easy, the precursor alone first goes on depositing at 250 °C in rev-vdW-DF2. Only bare C atoms and chains become graphite, so any other fragments can jam the face, and delay that by over 100 K.", "rev-vdW-DF2": 323.0, "r²SCAN+rVV10": 323.0, "optB88-vdW": 323.0}], "agreement": {"margin": 25.0, "all methods": {"on_each_member's_sign": {"agree": 2, "disagree": 0}, "on_each_pair's_order": {"agree": 1, "disagree": 0}}, "r²SCAN+rVV10 against rev-vdW-DF2": {"on_each_member's_sign": {"agree": 2, "disagree": 0}, "on_each_pair's_order": {"agree": 1, "disagree": 0}, "mean_difference": 12.5, "mean_absolute_difference_as_percent_of_the_mean_size": 2.4, "mean_absolute_difference_in_changes_between_members_as_percent_of_their_mean_size": 6.2}, "optB88-vdW against rev-vdW-DF2": {"on_each_member's_sign": {"agree": 2, "disagree": 0}, "on_each_pair's_order": {"agree": 1, "disagree": 0}, "mean_difference": -50.0, "mean_absolute_difference_as_percent_of_the_mean_size": 9.6, "mean_absolute_difference_in_changes_between_members_as_percent_of_their_mean_size": 25.0}}}, {"quantity": "the lowest temperature at which the precursor by itself goes on depositing if its carbon can also become graphite with no barrier, in K", "methods_and_checks": ["Our own mean-field simulations of thermal ALD on one face of the film, every 25 °C from 50 to 650 °C, with rate constants from plane-wave DFT: rev-vdW-DF2's structures and vibrations, and each functional's single points. Doses are 10 Pa of the precursor for 2 s and 100 Pa of each co-reactant for 10 s. optB88-vdW is close kin to rev-vdW-DF2, and RPBE has no dispersion, which can give a molecule a false barrier to landing. The model has only the film's own surface and buries free carbon only where a quantity says so, so it can miss the decomposition that ends a real window. It assumes that by-products never return, so that an uphill cycle can run, that a dose of Si or B limits itself, and that just one layer of a compound film can react in a cycle, and mixes freely. It also assumes that H and a co-reactant's own species don't crowd the precursor's, though in DFT's layers they do. Many windows rest on that, so a note gives rev-vdW-DF2's value with shared crowding where it differs. Each cycle has its own list of steps, whose choice can change a carbon-bearing precursor's growth hundreds of times, and decide whether there is any. A full layer can jam, since a step's products need their whole size in it, which can give a false lack of growth. Growth can be very sensitive to those sizes: making one residue 7% smaller cut one cycle's a hundredfold, and giving fragments that differ only in H their own sizes, in place of one, moved some onsets by over 200 K, in several functionals alike. Growth counts as the film's where it's near its composition, the precursor doesn't go on depositing with its residues, and no one foreign solid stays favoured, with over one atom a nm² of its foreign elements on the face, through all the doses (in unlimited growth, the precursor's) of the last cycle, or of most of the last ones where they swing. One usually is after some dose, so a real film may be impure. Growth doesn't count as self-limited where a longer dose of the precursor, or of a co-reactant with Al or Zn, was found to raise the deposit steeply, to several layers. All four functionals put every checked deposition from a halide, a carbonyl or RuO4 too far uphill, by about half of its enthalpy's mean size, so a lack of growth, or etching, may be false even where they agree. This model missed our pass mark against published processes (70% of each outcome right, and temperatures within 50 K, better than guessing their median and 75% in order). So did an earlier version, whose cases guided its changes. It ran at its own doses, on flat faces, and is fitted to no case, but wasn't built blind to any. Growth counted, self-limited or not, at any temperature that the paper tried, unless one foreign solid stayed favoured. The figures are rev-vdW-DF2's. Its new cases are too few for a pass. Of 6 processes that grew the metal, it grew it in 3, but all of those are just old cases with one more dose. In 6 that grew an oxide or a nitride, it grew no metal, but nothing else either. For 7 precursors, its temperatures of decomposition were a mean 219 K from the published ones (42% of the absolute temperature; +162 K with its sign), or 120 K (23%; +40 K) if their carbon can become graphite, against 85 K for guessing their median. Many of the published ones are only upper bounds, and one is disputed. On the old cases, which are no test of the changes, it grew the metal in 19 of the 24 that did (RPBE in 4, and rev-vdW-DF2 in 2 if every adsorbate crowds every other), and wrongly in 3 of the 11 that didn't. It was off by 78 K (16%; +58 K) in 18 lowest reported temperatures of growth, against 47 K for guessing, and by 267 K (50%; +255 K) in 8 of decomposition, or 126 K (24%; +37 K) with graphite, against 86 K. Temperatures outside 50 to 650 °C count as those ends, and without graphite 9 of the 15 precursors didn't decompose below 650 °C. Most of the processes that grew the metal burn the ligands of Ru, Rh or Ir, and none confirms the model's growth from a chloride, or of a silicide or an aluminide. The model also missed our pass mark on published processes for Co, Cu, Ni, Pt, W and four nitrides, with no silicide or aluminide among them. They were listed beforehand, but the model was then changed after runs on closely related cycles, and a few weren't calculated. In rev-vdW-DF2 it grew the metal in 13 of 15 that did (7 if every adsorbate crowds every other, and 4 in RPBE), though two of those were only a Cu precursor's own decomposition. The count stayed at 13 until more of nitrogen's steps were added, which made it 14, but that came after these results had been seen, so the gain is no test. It grew the metal in just 2 of 12 more that had been set aside as poorer tests. It grew a conducting nitride in 2 of 10 that did, and only from 450 °C. Of 28 that gave an oxide, another nitride or nothing, it wrongly grew the conductor in 11 (4 with that crowding), and nothing in 14. With O₂ or O₃ as the only co-reactant, all 12 processes of Co, Cu, Ni and W really gave oxides, but it gave the metal in 7. It was off by a mean 122 K (23% of the absolute temperature; +89 K with its sign) in 11 lowest reported temperatures of growth, most of all on the nitrides, against 79 K for guessing their median. In 11 temperatures of decomposition, many only bounds and none on Cu or Ni, it was off by 264 K (51%; +264 K), or 135 K (26%; +84 K) with graphite, against 66 K. Those figures count as 650 °C the 2 that didn't grow below that, and the 7 that didn't decompose (1 with graphite)."], "members": [{"member": "RuAl(100)", "note": "No temperature can be given in RPBE. The precursor's carbon has no sink in the model's main runs, so any that stays shuts the face, and limits the growth by assumption. A lack of deposition by the precursor alone, or a window's upper end, is therefore no sign that it's stable. In the other limit, if its carbon can also become graphite with no barrier, which may be too easy, the precursor alone first goes on depositing at 525 °C in rev-vdW-DF2. Only bare C atoms and chains become graphite, so any other fragments can jam the face, and delay that by over 100 K.", "rev-vdW-DF2": 798.0, "r²SCAN+rVV10": 848.0, "optB88-vdW": 748.0}, {"member": "RuAl(110)", "note": "No temperature can be given in RPBE. The precursor's carbon has no sink in the model's main runs, so any that stays shuts the face, and limits the growth by assumption. A lack of deposition by the precursor alone, or a window's upper end, is therefore no sign that it's stable. In the other limit, if its carbon can also become graphite with no barrier, which may be too easy, the precursor alone first goes on depositing at 250 °C in rev-vdW-DF2. Only bare C atoms and chains become graphite, so any other fragments can jam the face, and delay that by over 100 K.", "rev-vdW-DF2": 523.0, "r²SCAN+rVV10": 548.0, "optB88-vdW": 548.0}], "agreement": {"margin": 25.0, "all methods": {"on_each_member's_sign": {"agree": 2, "disagree": 0}, "on_each_pair's_order": {"agree": 1, "disagree": 0}}, "r²SCAN+rVV10 against rev-vdW-DF2": {"on_each_member's_sign": {"agree": 2, "disagree": 0}, "on_each_pair's_order": {"agree": 1, "disagree": 0}, "mean_difference": 37.5, "mean_absolute_difference_as_percent_of_the_mean_size": 5.7, "mean_absolute_difference_in_changes_between_members_as_percent_of_their_mean_size": 9.1}, "optB88-vdW against rev-vdW-DF2": {"on_each_member's_sign": {"agree": 2, "disagree": 0}, "on_each_pair's_order": {"agree": 1, "disagree": 0}, "mean_difference": -12.5, "mean_absolute_difference_as_percent_of_the_mean_size": 5.7, "mean_absolute_difference_in_changes_between_members_as_percent_of_their_mean_size": 27.3}}}, {"quantity": "the width of the film's window of self-limited growth up to 400 °C, in K (25 for each temperature in it)", "methods_and_checks": ["Our own mean-field simulations of thermal ALD on one face of the film, every 25 °C from 50 to 650 °C, with rate constants from plane-wave DFT: rev-vdW-DF2's structures and vibrations, and each functional's single points. Doses are 10 Pa of the precursor for 2 s and 100 Pa of each co-reactant for 10 s. optB88-vdW is close kin to rev-vdW-DF2, and RPBE has no dispersion, which can give a molecule a false barrier to landing. The model has only the film's own surface and buries free carbon only where a quantity says so, so it can miss the decomposition that ends a real window. It assumes that by-products never return, so that an uphill cycle can run, that a dose of Si or B limits itself, and that just one layer of a compound film can react in a cycle, and mixes freely. It also assumes that H and a co-reactant's own species don't crowd the precursor's, though in DFT's layers they do. Many windows rest on that, so a note gives rev-vdW-DF2's value with shared crowding where it differs. Each cycle has its own list of steps, whose choice can change a carbon-bearing precursor's growth hundreds of times, and decide whether there is any. A full layer can jam, since a step's products need their whole size in it, which can give a false lack of growth. Growth can be very sensitive to those sizes: making one residue 7% smaller cut one cycle's a hundredfold, and giving fragments that differ only in H their own sizes, in place of one, moved some onsets by over 200 K, in several functionals alike. Growth counts as the film's where it's near its composition, the precursor doesn't go on depositing with its residues, and no one foreign solid stays favoured, with over one atom a nm² of its foreign elements on the face, through all the doses (in unlimited growth, the precursor's) of the last cycle, or of most of the last ones where they swing. One usually is after some dose, so a real film may be impure. Growth doesn't count as self-limited where a longer dose of the precursor, or of a co-reactant with Al or Zn, was found to raise the deposit steeply, to several layers. All four functionals put every checked deposition from a halide, a carbonyl or RuO4 too far uphill, by about half of its enthalpy's mean size, so a lack of growth, or etching, may be false even where they agree. This model missed our pass mark against published processes (70% of each outcome right, and temperatures within 50 K, better than guessing their median and 75% in order). So did an earlier version, whose cases guided its changes. It ran at its own doses, on flat faces, and is fitted to no case, but wasn't built blind to any. Growth counted, self-limited or not, at any temperature that the paper tried, unless one foreign solid stayed favoured. The figures are rev-vdW-DF2's. Its new cases are too few for a pass. Of 6 processes that grew the metal, it grew it in 3, but all of those are just old cases with one more dose. In 6 that grew an oxide or a nitride, it grew no metal, but nothing else either. For 7 precursors, its temperatures of decomposition were a mean 219 K from the published ones (42% of the absolute temperature; +162 K with its sign), or 120 K (23%; +40 K) if their carbon can become graphite, against 85 K for guessing their median. Many of the published ones are only upper bounds, and one is disputed. On the old cases, which are no test of the changes, it grew the metal in 19 of the 24 that did (RPBE in 4, and rev-vdW-DF2 in 2 if every adsorbate crowds every other), and wrongly in 3 of the 11 that didn't. It was off by 78 K (16%; +58 K) in 18 lowest reported temperatures of growth, against 47 K for guessing, and by 267 K (50%; +255 K) in 8 of decomposition, or 126 K (24%; +37 K) with graphite, against 86 K. Temperatures outside 50 to 650 °C count as those ends, and without graphite 9 of the 15 precursors didn't decompose below 650 °C. Most of the processes that grew the metal burn the ligands of Ru, Rh or Ir, and none confirms the model's growth from a chloride, or of a silicide or an aluminide. The model also missed our pass mark on published processes for Co, Cu, Ni, Pt, W and four nitrides, with no silicide or aluminide among them. They were listed beforehand, but the model was then changed after runs on closely related cycles, and a few weren't calculated. In rev-vdW-DF2 it grew the metal in 13 of 15 that did (7 if every adsorbate crowds every other, and 4 in RPBE), though two of those were only a Cu precursor's own decomposition. The count stayed at 13 until more of nitrogen's steps were added, which made it 14, but that came after these results had been seen, so the gain is no test. It grew the metal in just 2 of 12 more that had been set aside as poorer tests. It grew a conducting nitride in 2 of 10 that did, and only from 450 °C. Of 28 that gave an oxide, another nitride or nothing, it wrongly grew the conductor in 11 (4 with that crowding), and nothing in 14. With O₂ or O₃ as the only co-reactant, all 12 processes of Co, Cu, Ni and W really gave oxides, but it gave the metal in 7. It was off by a mean 122 K (23% of the absolute temperature; +89 K with its sign) in 11 lowest reported temperatures of growth, most of all on the nitrides, against 79 K for guessing their median. In 11 temperatures of decomposition, many only bounds and none on Cu or Ni, it was off by 264 K (51%; +264 K), or 135 K (26%; +84 K) with graphite, against 66 K. Those figures count as 650 °C the 2 that didn't grow below that, and the 7 that didn't decompose (1 with graphite)."], "members": [{"member": "RuAl(100)", "note": "The precursor's carbon has no sink in the model's main runs, so any that stays shuts the face, and limits the growth by assumption. A lack of deposition by the precursor alone, or a window's upper end, is therefore no sign that it's stable. In the other limit, if its carbon can also become graphite with no barrier, which may be too easy, the precursor alone first goes on depositing at 525 °C in rev-vdW-DF2. Only bare C atoms and chains become graphite, so any other fragments can jam the face, and delay that by over 100 K.", "rev-vdW-DF2": 0.0, "r²SCAN+rVV10": 0.0, "optB88-vdW": 0.0, "RPBE": 0.0}, {"member": "RuAl(110)", "note": "The precursor's carbon has no sink in the model's main runs, so any that stays shuts the face, and limits the growth by assumption. A lack of deposition by the precursor alone, or a window's upper end, is therefore no sign that it's stable. In the other limit, if its carbon can also become graphite with no barrier, which may be too easy, the precursor alone first goes on depositing at 250 °C in rev-vdW-DF2. Only bare C atoms and chains become graphite, so any other fragments can jam the face, and delay that by over 100 K.", "rev-vdW-DF2": 0.0, "r²SCAN+rVV10": 0.0, "optB88-vdW": 0.0, "RPBE": 0.0}], "agreement": {"margin": 25.0, "all methods but RPBE": {"on_each_member's_sign": {"agree": 0, "disagree": 0, "too_close_to_tell": 2}, "on_each_pair's_order": {"agree": 0, "disagree": 0, "too_close_to_tell": 1}}, "all methods": {"on_each_member's_sign": {"agree": 0, "disagree": 0, "too_close_to_tell": 2}, "on_each_pair's_order": {"agree": 0, "disagree": 0, "too_close_to_tell": 1}}, "r²SCAN+rVV10 against rev-vdW-DF2": {"on_each_member's_sign": {"agree": 0, "disagree": 0, "too_close_to_tell": 2}, "on_each_pair's_order": {"agree": 0, "disagree": 0, "too_close_to_tell": 1}, "mean_difference": 0.0, "mean_absolute_difference_as_percent_of_the_mean_size": null, "mean_absolute_difference_in_changes_between_members_as_percent_of_their_mean_size": null}, "optB88-vdW against rev-vdW-DF2": {"on_each_member's_sign": {"agree": 0, "disagree": 0, "too_close_to_tell": 2}, "on_each_pair's_order": {"agree": 0, "disagree": 0, "too_close_to_tell": 1}, "mean_difference": 0.0, "mean_absolute_difference_as_percent_of_the_mean_size": null, "mean_absolute_difference_in_changes_between_members_as_percent_of_their_mean_size": null}, "RPBE against rev-vdW-DF2": {"on_each_member's_sign": {"agree": 0, "disagree": 0, "too_close_to_tell": 2}, "on_each_pair's_order": {"agree": 0, "disagree": 0, "too_close_to_tell": 1}, "mean_difference": 0.0, "mean_absolute_difference_as_percent_of_the_mean_size": null, "mean_absolute_difference_in_changes_between_members_as_percent_of_their_mean_size": null}}}]}